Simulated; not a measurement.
{"formula": "GeNb3O6", "space_group": "P6_3/mcm", "property": "Bader charges", "method": {"name": "r²SCAN, with Bader's analysis of the density", "program": "our DFT code", "known_error": "In our tests on over 100 crystals, our DFT code's and VASP's mean charges of an element differed by 0.01 e in the median, and by about 0.3 e at most, in perchlorates, where our DFT code's match a calculation with all the electrons."}, "notes": ["A Bader charge is not an oxidation state: in a salt it's usually smaller, and in an alloy it also counts how the atoms share the space.", "Our own script averages the atoms' charges, and gives any maximum of the density on a bond between two like atoms of a non-metal or metalloid to those atoms.", "Electrons between the atoms, as in an electride, count as an atom's unless the density has a maximum there."], "values": {"mean_charges_e": {"Ge": 1.37, "Nb": 1.96, "O": -1.21}, "mean_basin_volumes_Å3": {"Ge": 17.4, "Nb": 11.0, "O": 13.6}}, "structure": {"cell": {"a": 5.083, "c": 11.855}, "sites": [["Ge", "2b", 0, 0, 0], ["Nb", "2a", 0, 0, 0.25], ["Nb", "4c", "1/3", "2/3", 0.25], ["O", "12k", 0.3281, 0, 0.1448]], "relaxed_in": "r²SCAN", "starting_structure": "a guess, made by putting other elements into a known structure and scaling its cell"}, "ground_state": {"method": "r²SCAN", "program": "our DFT code", "energy_above_hull_meV_per_atom": 294, "magnetic_order": "none"}, "run_times": {"this_property": ["Our DFT code, r²SCAN single point with Bader charges (20 atoms, 500 k-points): 12 s on 16 vCPUs (AMD EPYC)."]}}